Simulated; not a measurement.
{"formula": "Ca3SiN3F", "space_group": "C2/c", "property": "band gap", "method": {"name": "HSE06, without phonons or spin–orbit coupling, but for the values that name the coupling", "program": "dft", "known_error": "In our tests on 150 semiconductors to which it gave 1 to 4 eV, HSE06 missed the measured gap by 0.3 eV on average, and was up to about 1 eV too narrow in ionic ones."}, "notes": ["HSE06's band edges were sought on its k-mesh, at points where the ground state's bands lie at or near their edges, and where its own levels pointed to a narrower gap. So a place that symmetry doesn't fix is usually taken from those bands, and is only rough.", "Coordinates of k are in the reciprocal axes of the conventional cell."], "values": {"band_gap_eV": 3.64, "gap_type": "indirect", "valence_top_at": "near k = (0.09, 1, −0.12)", "conduction_bottom_at": "Γ", "least_direct_gap_eV": 3.69, "least_direct_gap_at": "Γ", "band_gap_with_spin_orbit_eV": 3.64}, "structure": {"cell": {"a": 5.193, "b": 10.361, "c": 16.271, "beta": 91.38}, "sites": [["Ca", "8f", 0.2343, 0.0131, 0.312], ["Ca", "8f", 0.2355, 0.311, 0.8725], ["Ca", "8f", 0.2433, 0.3954, 0.4757], ["Si", "8f", 0.2357, 0.305, 0.3107], ["N", "4e", 0, 0.23, 0.25], ["N", "4e", 0, 0.7963, 0.25], ["N", "8f", 0.1957, 0.4681, 0.3362], ["N", "8f", 0.2374, 0.293, 0.6023], ["F", "8f", 0.2342, 0.1055, 0.9735]], "relaxed_in": "r²SCAN", "starting_structure": "a guess, made by putting other elements into another crystal's structure, and relaxing or resizing it with learned potentials"}, "ground_state": {"method": "r²SCAN", "program": "dft", "energy_above_hull_meV_per_atom": 0, "band_gap_eV": 2.97, "magnetic_order": "none"}, "notes_on_the_results": {"notes": ["Spin–orbit coupling doesn't change the gap in r²SCAN on this structure, and so is taken not to change HSE06's."]}, "run_times": {"this_property": ["HSE06 single point with band energies (32 atoms, 30 k-points, bands at 5 k-points): 67 s on 16 vCPUs (AMD EPYC).", "r²SCAN+SOC single point with band energies (32 atoms, 24 k-points, with a search for the band edges over many further k-points): 31 s on 16 vCPUs (AMD EPYC).", "Together these used 26 vCPU-minutes.", "Of these, the runs added for a study of the band edges with spin–orbit coupling (methods run: r²SCAN+SOC) used 8.3 vCPU-minutes.", "A calculation may also rest on runs that weren't added for it."]}}